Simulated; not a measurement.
{"formula": "Mg5Al9", "space_group": "R-3m", "property": "Bader charges", "method": {"name": "r²SCAN, with Bader's analysis of the density", "program": "our DFT code", "known_error": "In our tests on over 100 crystals, our DFT code's and VASP's mean charges of an element differed by 0.01 e in the median, and by about 0.3 e at most, in perchlorates, where our DFT code's match a calculation with all the electrons."}, "notes": ["Sites are numbered by element in the order of the structure's list, and are given only where an element's atoms differ by 0.05 e or more.", "A Bader charge is not an oxidation state: in a salt it's usually smaller, and in an alloy it also counts how the atoms share the space.", "Our own script averages the atoms' charges, and gives any maximum of the density on a bond between two like atoms of a non-metal or metalloid to those atoms.", "Electrons between the atoms, as in an electride, count as an atom's unless the density has a maximum there."], "structure": {"cell": {"a": 5.349, "c": 32.26}, "sites": [["Mg", "3a", 0, 0, 0], ["Mg", "6c", 0, 0, 0.1827], ["Mg", "6c", 0, 0, 0.2779], ["Al", "3b", 0, 0, 0.5], ["Al", "6c", 0, 0, 0.3627], ["Al", "18h", 0.1636, 0.8364, 0.0979]], "relaxed_in": "r²SCAN", "starting_structure": "a guess, made by putting other elements into another crystal's structure, and relaxing or resizing it with learned potentials"}, "values": {"mean_charges_e": {"Mg": 1.5, "Al": -0.83}, "charges_of_unlike_sites_e": {"Mg1": 1.43, "Mg2": 1.53, "Mg3": 1.5, "Al1": -1.01, "Al2": -1.05, "Al3": -0.73}, "mean_basin_volumes_Å3": {"Mg": 7.5, "Al": 25.5}}, "ground_state": {"method": "r²SCAN", "program": "our DFT code", "energy_above_hull_meV_per_atom": 56, "magnetic_order": "none"}, "run_times": {"this_property": ["Our DFT code, r²SCAN single point with Bader charges (14 atoms, 392 k-points): 6 s on 16 vCPUs (AMD EPYC)."]}}